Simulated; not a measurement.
{"series": "Core-level shifts of the host's atoms around native defects in bixbyite Y₂O₃", "what_changes": "the defect, its site and its charge", "about": "These values are gathered from the members' own records, and the series may have further members that aren't given here. A pair of members is compared in the methods that have both. The methods disagree on it if two put it in opposite orders, each by more than any stated margin, and it's otherwise too close to tell if one is within that margin. Signs are counted likewise. A percentage is null where the mean size is within the margin. Agreement between methods doesn't show that they're right.", "quantities": [{"quantity": "the Y 3d shift of the defect's own Y, or else of the one whose bonds it changes most, or if our count of bonds finds none, of the one within 5.5 Å that has the largest initial-state shift, against its own site in the perfect crystal (or, if it's on none, the mean of the sites), in eV", "methods_and_checks": ["Each is a ΔSCF shift in VASP, with a whole core hole, on r²SCAN's structure in a cell of 160 sites, and is positive for a higher binding energy. A small v is a vacancy. This method missed its lab check: r²SCAN's shifts of hosts' atoms were a mean 56% off those measured for the same bonds at surfaces, at interfaces and in films, mostly too large at charged defects and too small at neutral ones, and its shifts of guests were 89% off. That of Si–H in silicon had the wrong sign, and no metal's line was checked."], "members": [{"member": "O_i(+2)", "note": "The Y is on or near a site of its own, 2.5 Å from the nearest part of the defect, and has 7 O at 2.15 to 2.72 Å.", "r²SCAN": 0.78, "HSE06": 0.81, "PBEsol": 0.74}, {"member": "O_i(-2)", "note": "The Y is on or near a site of its own, 2.2 Å from the nearest part of the defect, and has 7 O at 2.22 to 2.51 Å.", "r²SCAN": -0.74, "HSE06": -0.78, "PBEsol": -0.7}, {"member": "O_i(0)", "note": "The Y is on or near a site of its own, 2.4 Å from the nearest part of the defect, and has 7 O at 2.25 to 2.43 Å. Another Y shifts the other way, by -0.20 eV in r²SCAN.", "r²SCAN": 0.19, "HSE06": 0.21, "PBEsol": 0.16}, {"member": "O_i–O_i(-2)", "note": "The Y is on or near a site of its own, 2.2 Å from the nearest part of the defect, and has 7 O at 2.16 to 2.48 Å.", "r²SCAN": -0.92, "HSE06": -0.96, "PBEsol": -0.88}, {"member": "O_i–O_i(0)", "note": "The Y is on or near a site of its own, 2.2 Å from the nearest part of the defect, and has 8 O at 2.22 to 2.46 Å. Another Y shifts the other way, by -0.25 eV in r²SCAN.", "r²SCAN": 0.12, "HSE06": 0.14, "PBEsol": 0.08}, {"member": "v_O(+2)", "note": "The Y is on or near a site of its own, 2.6 Å from the nearest part of the defect, and has 5 O at 2.13 to 2.27 Å.", "r²SCAN": 0.73, "HSE06": 0.79, "PBEsol": 0.7}, {"member": "v_O(0)", "note": "The Y is on or near a site of its own, 2.3 Å from the nearest part of the defect, and has 5 O at 2.22 to 2.35 Å.", "r²SCAN": -0.62, "HSE06": -0.65, "PBEsol": -0.53}, {"member": "v_O–v_O(0)", "note": "The Y is on or near a site of its own, 2.3 Å from the nearest part of the defect, and has 4 O at 2.26 to 2.29 Å.", "r²SCAN": -0.81, "HSE06": -0.89, "PBEsol": -0.66}, {"member": "v_O–v_Y(-1)", "note": "The Y is on or near a site of its own, 2.5 Å from the nearest part of the defect, and has 5 O at 2.14 to 2.28 Å. The empty site of Y is of kind 2 of 2, which has 6 O at 2.25 to 2.33 Å in the perfect crystal. Another Y shifts the other way, by -0.75 eV in r²SCAN.", "r²SCAN": 0.18, "HSE06": 0.23, "PBEsol": 0.16}, {"member": "v_O–v_Y(-3)", "note": "The Y is on or near a site of its own, 2.3 Å from the nearest part of the defect, and has 5 O at 2.21 to 2.42 Å. The empty site of Y is of kind 1 of 2, which has 6 O at 2.28 Å in the perfect crystal.", "r²SCAN": -1.56, "HSE06": -1.65, "PBEsol": -1.4}, {"member": "v_Y(-3)", "note": "The Y is on or near a site of its own, 3.5 Å from the nearest part of the defect, and has 6 O at 2.14 to 2.42 Å. It was chosen for its initial-state shift. The empty site of Y is of kind 1 of 2, which has 6 O at 2.28 Å in the perfect crystal.", "r²SCAN": -1.03, "HSE06": -1.06, "PBEsol": -1.0}], "agreement": {"margin": 0.1, "all methods": {"on_each_member's_sign": {"agree": 10, "disagree": 0, "too_close_to_tell": 1}, "on_each_pair's_order": {"agree": 48, "disagree": 0, "too_close_to_tell": 7}}, "HSE06 against r²SCAN": {"on_each_member's_sign": {"agree": 11, "disagree": 0}, "on_each_pair's_order": {"agree": 48, "disagree": 0, "too_close_to_tell": 7}, "mean_difference": -0.0118, "mean_absolute_difference_as_percent_of_the_mean_size": 6.4, "mean_absolute_difference_in_changes_between_members_as_percent_of_their_mean_size": 6.6}, "PBEsol against r²SCAN": {"on_each_member's_sign": {"agree": 10, "disagree": 0, "too_close_to_tell": 1}, "on_each_pair's_order": {"agree": 50, "disagree": 0, "too_close_to_tell": 5}, "mean_difference": 0.0318, "mean_absolute_difference_as_percent_of_the_mean_size": 8.7, "mean_absolute_difference_in_changes_between_members_as_percent_of_their_mean_size": 9.3}}}, {"quantity": "the O 1s shift of any O that is bonded to H, or else of the defect's own O, or else of the one whose bonds it changes most, or if our count of bonds finds none, of the one within 5.5 Å that has the largest initial-state shift, against its own site in the perfect crystal (or, if it's on none, the mean of the sites), in eV", "methods_and_checks": ["Each is a ΔSCF shift in VASP, with a whole core hole, on r²SCAN's structure in a cell of 160 sites, and is positive for a higher binding energy. A small v is a vacancy. This method missed its lab check: r²SCAN's shifts of hosts' atoms were a mean 56% off those measured for the same bonds at surfaces, at interfaces and in films, mostly too large at charged defects and too small at neutral ones, and its shifts of guests were 89% off. That of Si–H in silicon had the wrong sign, and no metal's line was checked."], "members": [{"member": "O_i(-2)", "note": "The O is part of the defect itself, on no site of O's own or sharing one, and has 4 Y at 2.22 Å and 6 O at 2.63 to 2.68 Å.", "r²SCAN": -1.46, "HSE06": -1.5, "PBEsol": -1.33}, {"member": "O_i(0)", "note": "The O is part of the defect itself, on no site of O's own or sharing one, and has 1 O at 1.48 Å and 3 Y at 2.21 to 2.43 Å.", "r²SCAN": 2.72, "HSE06": 2.89, "PBEsol": 2.6}, {"member": "O_i–O_i(-2)", "note": "The O is part of the defect itself, on no site of O's own or sharing one, and has 1 O at 1.49 Å and 3 Y at 2.21 to 2.40 Å. Another O shifts the other way, by -1.32 eV in r²SCAN.", "r²SCAN": 2.14, "HSE06": 2.28, "PBEsol": 2.03}, {"member": "O_i–O_i(0)", "note": "The O is part of the defect itself, on no site of O's own or sharing one, and has 1 O at 1.47 Å and 3 Y at 2.22 to 2.42 Å.", "r²SCAN": 2.88, "HSE06": 3.06, "PBEsol": 2.76}, {"member": "v_O(+2)", "note": "The O is on or near a site of its own, 2.9 Å from the nearest part of the defect, and has 4 Y at 2.17 to 2.50 Å. It was chosen for its initial-state shift.", "r²SCAN": 0.74, "HSE06": 0.76, "PBEsol": 0.7}, {"member": "v_O(0)", "note": "The O is on or near a site of its own, 4.6 Å from the nearest part of the defect, and has 4 Y at 2.25 to 2.34 Å. It was chosen for its initial-state shift.", "r²SCAN": 0.03, "HSE06": 0.03, "PBEsol": 0.04}, {"member": "v_O–v_O(0)", "note": "The O is on or near a site of its own, 2.9 Å from the nearest part of the defect, and has 4 Y at 2.27 to 2.30 Å. It was chosen for its initial-state shift.", "r²SCAN": -0.04, "HSE06": -0.06, "PBEsol": 0.0}, {"member": "v_O–v_Y(-1)", "note": "The O is on or near a site of its own, 2.6 Å from the nearest part of the defect, and has 3 Y at 2.12 to 2.21 Å. The empty site of Y is of kind 2 of 2, which has 6 O at 2.25 to 2.33 Å in the perfect crystal.", "r²SCAN": -1.1, "HSE06": -1.15, "PBEsol": -1.06}, {"member": "v_O–v_Y(-3)", "note": "The O is on or near a site of its own, 2.6 Å from the nearest part of the defect, and has 3 Y at 2.13 to 2.24 Å. The empty site of Y is of kind 1 of 2, which has 6 O at 2.28 Å in the perfect crystal.", "r²SCAN": -1.53, "HSE06": -1.59, "PBEsol": -1.47}, {"member": "v_Y(-3)", "note": "The O is on or near a site of its own, 2.6 Å from the nearest part of the defect, and has 3 Y at 2.13 to 2.24 Å. The empty site of Y is of kind 1 of 2, which has 6 O at 2.28 Å in the perfect crystal.", "r²SCAN": -1.47, "HSE06": -1.53, "PBEsol": -1.43}], "agreement": {"margin": 0.1, "all methods": {"on_each_member's_sign": {"agree": 8, "disagree": 0, "too_close_to_tell": 2}, "on_each_pair's_order": {"agree": 41, "disagree": 0, "too_close_to_tell": 4}}, "HSE06 against r²SCAN": {"on_each_member's_sign": {"agree": 8, "disagree": 0, "too_close_to_tell": 2}, "on_each_pair's_order": {"agree": 41, "disagree": 0, "too_close_to_tell": 4}, "mean_difference": 0.028, "mean_absolute_difference_as_percent_of_the_mean_size": 5.2, "mean_absolute_difference_in_changes_between_members_as_percent_of_their_mean_size": 5.3}, "PBEsol against r²SCAN": {"on_each_member's_sign": {"agree": 8, "disagree": 0, "too_close_to_tell": 2}, "on_each_pair's_order": {"agree": 41, "disagree": 0, "too_close_to_tell": 4}, "mean_difference": -0.007, "mean_absolute_difference_as_percent_of_the_mean_size": 5.0, "mean_absolute_difference_in_changes_between_members_as_percent_of_their_mean_size": 4.9}}}]}